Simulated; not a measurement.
{"formula": "Na3LiTcO5", "space_group": "P-1", "property": "magnetic ground state among collinear orders", "method": {"name": "r²SCAN", "program": "dft", "known_error": "On insulators without a U in our tests, it told rightly whether a magnet has a net moment or is an antiferromagnet in 124 of 135, missed measured ordered moments by 0.4 μB on average, and gave an order to 9 of 22 that really have none. Its competing phases and elements may have used any of our builds. Put on one zero, their energies agreed within 0.13 meV per atom in nine of ten, but about one magnetic run in fifty ended in another state."}, "notes": ["The moments are spins alone, and a site's is that within a sphere whose radius is about 0.4 of its atom's shortest bond. That holds only a third to three quarters of a 4d or 5d ion's spin.", "A label such as O1 counts that element's sites, in the structure's order."], "caution": "Some of these results are doubtful; see the notes after them.", "structure": {"cell": {"a": 5.608, "b": 5.982, "c": 7.349, "alpha": 77.5, "beta": 72.3, "gamma": 72.71}, "sites": [["Na", "2i", 0.0199, 0.2477, 0.4986], ["Na", "2i", 0.1781, 0.0534, 0.106], ["Na", "2i", 0.2029, 0.5487, 0.1099], ["Li", "2i", 0.3926, 0.8542, 0.6661], ["Tc", "2i", 0.4006, 0.3407, 0.7047], ["O", "2i", 0.1537, 0.1544, 0.7813], ["O", "2i", 0.1517, 0.6152, 0.7658], ["O", "2i", 0.3457, 0.9091, 0.4007], ["O", "2i", 0.3474, 0.4475, 0.4139], ["O", "2i", 0.4808, 0.2679, 0.9388]], "relaxed_in": "r²SCAN", "starting_structure": "a guess, made by putting other elements into another crystal's structure, and relaxing or resizing it with learned potentials"}, "values": {"magnetic_order": "antiferromagnetic", "kind_of_order_is_decided_in_this_method": true, "net_moment_μB_per_formula_unit": 0.0, "site_moments_μB": {"Tc": [0.49, -0.49], "O1": [0.09, -0.09], "O2": [0.03, -0.03], "O5": [0.1, -0.1]}, "list_of_orders": [{"order": "parallel spins", "energy_meV_per_magnetic_atom": 0}, {"order": "spins opposed in none of the Tc–Tc pairs at 3.26 Å, none at 5.26 Å, all at 5.37 Å and none at 5.42 Å", "energy_meV_per_magnetic_atom": 7.2}, {"order": "spins opposed in none of the Tc–Tc pairs at 3.26 Å, half at 5.26 Å, half at 5.37 Å and half at 5.42 Å", "energy_meV_per_magnetic_atom": 8.1}, {"order": "spins opposed in none of the Tc–Tc pairs at 3.26 Å, none at 5.26 Å, all at 5.37 Å and all at 5.42 Å", "energy_meV_per_magnetic_atom": 8.4}, {"order": "the ground state's order (spins opposed in all of the Tc–Tc pairs at 3.26 Å, all at 5.26 Å, none at 5.37 Å and none at 5.42 Å)", "energy_meV_per_magnetic_atom": 35}]}, "ground_state": {"method": "r²SCAN", "program": "dft", "energy_above_hull_meV_per_atom": 1}, "notes_on_the_results": {"notes": ["By their coarse meshes of k-points, the list's energies can be several meV off.", "Spins are opposed in all of the Tc–Tc pairs at 3.27 Å. The spins form (001) layers 2.8 to 4.1 Å apart, two up and two down.", "This is the lowest state found from 18 collinear starts. The list's distances and energies, per Tc, are from rougher runs with fewer k-points, on the structure relaxed from parallel spins. With the two compared states relaxed and with the full k-points, this state lies 34 meV per Tc below parallel spins. The list leaves out further states, from +9.0 up. In the list, the states at 0, +7.2, +8.1 and +8.4 are metals.", "This order ends lower than in the list, after a relaxation that shifts atoms by up to 0.09 Å.", "Without a U, the gap in r²SCAN of a compound with moments on an open d shell can be several times too narrow."]}}